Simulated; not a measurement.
{"material": "P6₃/mmc Ti(10-10) on Aea2 Si₂CN₄(100)", "family": "metals on semiconductors and insulators", "design": {"substrate": "Si2CN4", "film": "Ti", "fit": 1}, "method": "One abrupt interface between two stoichiometric slabs in vacuum, at 0 K, with the film strained to the substrate. Indices are on the axes of each space group's standard setting. Each crystal was relaxed beforehand in r²SCAN+rVV10 in VASP. The learned potential PET-MAD ranked its faces and endings, and with D3 chose the arrangement, and but for magnetic metals and some other magnets set the film's thinning and inner displacements and each slab's far face, which DFT holds as they are. r²SCAN+rVV10 in our DFT code (PAW, 480 eV, dipole correction) relaxed up to 6 Å on each side of the interface, and the same atoms of each slab alone, for up to three pairs of endings. The values are those of the pair with the highest work of separation less the cost of its two cuts, which is the potential's less what the bare slabs gain in DFT. Band edges are those of the unstrained bulk crystals in HSE06, plus any spin–orbit shift from r²SCAN in VASP, lined up by the atoms' potentials in each slab's middle, and followed to the interface along any field there.", "check_against_measurements": {"summary": "The barriers were compared with published measurements on 249 pairs, whatever face was measured and with a pair's two barriers related by its measured gap, and were 0.45 eV off for electrons and 0.53 for holes (root mean square), with the largest misses on wide gaps. Their differences between two substrates under one metal beat predicting none, though for electrons only narrowly without the gaps of over 5 eV, but those between two metals on one substrate didn't: they were 0.44 eV off against 0.38, though 70% of those measured at 0.2 eV or more had the right sign. The works were compared with those of 62 pairs, mostly from liquid drops on ceramics or glass and then raised by 28% (the median by which the solid metals' calculated surface energies exceed their liquids' measured surface tensions), and were 0.76 J/m² too high on average, most of all on nitrides, SiC and diamond, and their differences were worse than predicting none (1.04 against 0.54 J/m²). The dipole is unchecked. Where two metals' barriers were calculated to differ by 0.65 eV or more, the measured difference was typically a third of that, so a ranking of metals is the calculation's, and may not hold in real contacts. The 25 electron barriers that were calculated at 0.6 eV or less, with 1.5 eV or more for holes, were 0.5 eV too low on average. About a fifth of the library was added after this comparison: most of its magnets, ordered alloys and semimetals, every crystal of over 24 atoms, and those with Pr, Nd or a noble gas. Eleven electron barriers with those metals, seven of them Cr's, were then 0.77 eV off, or 0.43 without Cr on BN, which was 2.2 eV too low. Three more were stopped unfinished.", "properties": {"electron barrier": {"bar": "missed, with an error in a change of substrate of 0.63 eV, against a bar of 0.40 and 1.31 for predicting no change", "least_change_taken_as_resolved": "0.65 eV"}, "hole barrier": {"bar": "missed, with an error in a change of substrate of 0.80 eV, against a bar of 0.40 and 1.71 for predicting no change", "least_change_taken_as_resolved": "0.8 eV"}}, "failed": {"a barrier's change between two metals on one substrate": "an error of 0.44 eV, against a bar of 0.40 and 0.38 for predicting no change", "work of separation": "an error in a change of 1.04 J/m², against a bar of 0.45 and 0.54 for predicting no change"}}, "known_limit": "Against measurements of liquid metals on crystals with a gap, this method's works of separation did worse than predicting no change. They are those of ideal, clean faces, and can be many times the measured ones, above all on diamond, SiC and nitrides. Our DFT code often warns that a k-mesh, which is shifted off Γ, lacks the crystal's symmetry. For 107 bulk crystals with that warning, the HSE06 gaps were within 0.1 eV of VASP's. Its effect on the slabs is untested.", "warnings": ["Nothing tests how far the two crystals would react in time, or whether this interface could be grown. Other faces, endings or oxygen contents can give very different values."], "caution": "Some of these results are doubtful; see the notes after them.", "substrate": {"formula": "Si2CN4", "space_group": "Aea2", "lattice_lengths_A": [5.447, 13.937, 4.835], "face": "(100)", "cells_in_the_ending": 1, "outer_planes_before_relaxing": "SiN, CN₂ at 0.7 Å, SiN at 1.3 Å, SiN at 2.8 Å", "on_the_relaxed_bare_face": "each element's outermost atom lies at a depth of 0.0 Å for N, 0.4 Å for C and 0.5 Å for Si", "hse06_gap_eV": 5.77, "r2scan_rvv10_gap_without_spin_orbit_coupling_eV": 4.9, "spin_orbit_coupling_included": false, "bare_ionisation_energy_eV": 7.69, "bare_electron_affinity_eV": 1.92}, "film": {"formula": "Ti", "space_group": "P6_3/mmc", "lattice_lengths_A": [2.93, 2.93, 4.638], "face": "(10-10)", "cells_in_the_ending": 1, "outer_planes_before_relaxing": "Ti, Ti at 0.8 Å, Ti at 2.5 Å", "note": "The lattice lengths are the unstrained crystal's, and the bare levels the strained film's.", "bare_work_function_eV": 3.97}, "fit": "5 cells of Ti(10-10) on 2 of Si₂CN₄(100), with [2-423] along [011], in 67.4 Å² and 148 atoms; the film is strained by +1.2% and −2.0% in the plane and +0.3% along its normal", "values": {"electron_barrier_eV": 2.79, "hole_barrier_eV": 2.98, "work_of_separation_J_per_m2": 3.25, "shortest_distance_across_A": 2.05, "interface_dipole_eV": -0.74}, "standard_errors": {}, "definitions": {"electron_barrier_eV": "The substrate's conduction edge less the Fermi level.", "hole_barrier_eV": "The Fermi level less the substrate's valence edge.", "work_of_separation_J_per_m2": "The energy to part the interface into two relaxed slabs, with the film still strained.", "shortest_distance_across_A": "The shortest distance between an atom of the substrate and one of the film.", "interface_dipole_eV": "How far joining raises the film's levels against the substrate's, from where a common vacuum level puts them."}, "search": ["the learned potential PET-MAD, with D3's dispersion, relaxed 32 placings, and has a work of separation of 3.27 J/m² for this one", "Si₂CN₄ ends, before relaxing and in one cell of its face, in SiN, CN₂ at 0.7 Å, SiN at 1.3 Å, SiN at 2.8 Å", "Ti ends, before relaxing and in one cell of its face, in Ti, Ti at 0.8 Å, Ti at 2.5 Å"], "other_endings": [], "bonding": "shortest distance across 2.05 Å (Ti–N, the film's atom first); contacts within 1.17 times their covalent radii and 0.7 Å of both atoms' shortest: Ti–N 14.8 per nm² at 2.05–2.40 Å, Ti–C 4.5 per nm² at 2.12–2.67 Å, Ti–Si 7.4 per nm² at 2.38–2.77 Å", "structure": {"cell_A": [[-2.418, 6.968, 0.0], [-9.67, 0.0, 0.0], [0.0, 0.0, 43.2]], "symbols": "N Si N C N Si N N Si N C N Si N N Si N C N Si N N Si N C N Si N N Si N C N Si N N Si N C N Si N N Si N C N Si N N Si N C N Si N N Si N C N Si N N Si N C N Si N N Si N C N Si N N Si N C N Si N N Si N C N Si N N Si N C N Si N Ti Ti Ti Ti Ti Ti Ti Ti Ti Ti Ti Ti Ti Ti Ti Ti Ti Ti Ti Ti Ti Ti Ti Ti Ti Ti Ti Ti Ti Ti Ti Ti Ti Ti Ti Ti Ti Ti Ti Ti Ti Ti Ti Ti Ti Ti Ti Ti Ti Ti", "substrate_atoms": 98, "positions_from_the_learned_potential_A": [[-10.4, 2.68, 6.66], [-2.22, 2.33, 7.16], [-2.95, 0.84, 7.09], [-5.12, 6.6, 7.12], [-9.82, 5.42, 7.15], [-9.69, 3.79, 7.68], [-3.17, 3.5, 7.96], [-10.41, 3.74, 9.3], [-2.42, 4.1, 9.41], [-2.69, 5.76, 9.6], [-2.63, 6.93, 9.9], [-9.9, 1.13, 10.18], [-9.67, 2.79, 10.52], [-3.16, 3.19, 10.68], [-10.41, 3.17, 12.03], [-2.41, 2.82, 12.19], [-2.69, 1.2, 12.57], [-2.66, 0.0, 12.71], [-9.94, 5.77, 12.86], [-9.66, 4.15, 13.24], [-3.15, 3.8, 13.39], [-10.41, 3.8, 14.76], [-2.41, 4.15, 14.91], [-2.69, 5.77, 15.3], [-0.24, 0.0, 15.44], [-9.94, 1.2, 15.58], [-9.66, 2.82, 15.96], [-3.15, 3.17, 16.12], [-10.41, 3.17, 17.48], [-2.41, 2.82, 17.64], [-2.69, 1.2, 18.02], [-2.66, 0.0, 18.16], [-9.94, 5.77, 18.3], [-9.66, 4.15, 18.69], [-3.15, 3.8, 18.84], [-10.41, 3.81, 20.22], [-2.41, 4.14, 20.35], [-2.72, 5.72, 20.85], [-2.72, 6.92, 20.91], [-10.04, 1.15, 21.0], [-9.71, 2.77, 21.39], [-3.15, 3.1, 21.53], [-10.46, 3.12, 22.93], [-2.46, 2.65, 23.01], [-2.49, 0.99, 23.4], [-5.18, 6.82, 23.98], [-10.21, 6.01, 24.48], [-9.64, 2.91, 24.47], [-3.33, 3.43, 24.36], [-5.57, 2.68, 6.66], [-7.06, 2.33, 7.16], [-7.78, 0.84, 7.09], [-9.96, 6.6, 7.12], [-4.99, 5.42, 7.15], [-4.86, 3.79, 7.68], [-8.01, 3.5, 7.96], [-5.57, 3.74, 9.3], [-7.25, 4.1, 9.41], [-7.52, 5.76, 9.6], [-7.47, 6.93, 9.9], [-5.06, 1.13, 10.18], [-4.83, 2.79, 10.52], [-8.0, 3.19, 10.68], [-5.57, 3.17, 12.03], [-7.25, 2.82, 12.19], [-7.53, 1.2, 12.57], [-7.5, 0.0, 12.71], [-5.11, 5.77, 12.86], [-4.83, 4.15, 13.24], [-7.99, 3.8, 13.39], [-5.57, 3.8, 14.76], [-7.25, 4.15, 14.91], [-7.53, 5.77, 15.3], [-5.08, 0.0, 15.44], [-5.11, 1.2, 15.58], [-4.83, 2.82, 15.96], [-7.99, 3.17, 16.12], [-5.57, 3.17, 17.48], [-7.25, 2.82, 17.64], [-7.53, 1.2, 18.02], [-7.5, 0.0, 18.16], [-5.11, 5.77, 18.3], [-4.83, 4.15, 18.69], [-7.99, 3.8, 18.84], [-5.57, 3.73, 20.19], [-7.25, 4.05, 20.37], [-7.53, 5.64, 20.88], [-7.39, 6.83, 20.79], [-4.9, 1.06, 20.7], [-4.78, 2.65, 21.26], [-8.0, 2.96, 21.51], [-5.6, 2.78, 22.8], [-7.18, 2.12, 22.75], [-7.13, 0.36, 22.53], [-9.85, 6.62, 23.46], [-5.38, 5.59, 23.55], [-5.04, 3.92, 24.0], [-8.05, 2.2, 24.23], [-3.71, 6.63, 36.54], [-8.3, 0.35, 35.73], [-0.8, 1.07, 34.13], [-7.81, 1.76, 33.32], [-3.7, 6.64, 31.62], [-8.29, 0.37, 30.78], [-0.76, 1.03, 29.02], [-7.85, 1.65, 28.14], [-3.64, 6.37, 26.8], [-8.64, 0.66, 25.67], [-5.64, 1.06, 36.54], [-2.98, 1.75, 35.73], [-5.15, 2.46, 34.13], [-2.49, 3.16, 33.32], [-5.63, 1.07, 31.62], [-2.97, 1.76, 30.78], [-5.24, 2.46, 29.06], [-2.57, 3.23, 28.42], [-5.54, 0.99, 26.68], [-2.61, 1.47, 25.45], [-9.99, 2.45, 36.54], [-7.33, 3.14, 35.73], [-9.51, 3.86, 34.13], [-6.85, 4.55, 33.32], [-9.98, 2.46, 31.62], [-7.32, 3.16, 30.78], [-9.43, 3.81, 29.17], [-6.83, 4.65, 28.11], [-10.16, 2.84, 26.82], [-7.26, 3.16, 25.82], [-4.67, 3.85, 36.54], [-2.01, 4.53, 35.73], [-4.19, 5.25, 34.13], [-11.2, 5.94, 33.32], [-4.66, 3.85, 31.62], [-2.0, 4.55, 30.78], [-4.23, 5.29, 29.16], [-11.05, 5.76, 28.05], [-4.38, 3.55, 26.45], [-1.97, 4.67, 25.29], [-9.02, 5.24, 36.54], [-6.36, 5.93, 35.73], [-8.54, 6.64, 34.13], [-3.46, 0.37, 33.32], [-9.01, 5.25, 31.62], [-6.36, 5.94, 30.78], [-8.48, 6.67, 29.1], [-3.4, 0.51, 28.15], [-8.96, 5.37, 26.2], [-6.03, 5.74, 25.59]], "relaxed_positions_A": [[-10.4, 2.68, 6.66], [-2.22, 2.33, 7.16], [-2.95, 0.84, 7.09], [-5.12, 6.6, 7.12], [-9.82, 5.42, 7.15], [-9.69, 3.79, 7.68], [-3.17, 3.5, 7.96], [-10.41, 3.74, 9.3], [-2.42, 4.1, 9.41], [-2.69, 5.76, 9.6], [-2.63, 6.93, 9.9], [-9.9, 1.13, 10.18], [-9.67, 2.79, 10.52], [-3.16, 3.19, 10.68], [-10.41, 3.17, 12.03], [-2.41, 2.82, 12.19], [-2.69, 1.2, 12.57], [-2.66, 0.0, 12.71], [-9.94, 5.77, 12.86], [-9.66, 4.15, 13.24], [-3.15, 3.8, 13.39], [-10.41, 3.8, 14.76], [-2.41, 4.15, 14.91], [-2.69, 5.77, 15.3], [-0.24, 0.0, 15.44], [-9.94, 1.2, 15.58], [-9.66, 2.82, 15.96], [-3.15, 3.17, 16.12], [-10.41, 3.17, 17.48], [-2.41, 2.82, 17.64], [-2.69, 1.2, 18.02], [-2.66, 0.0, 18.16], [-9.94, 5.77, 18.3], [-9.66, 4.15, 18.69], [-3.15, 3.8, 18.84], [-10.4, 3.82, 20.22], [-2.41, 4.15, 20.36], [-2.73, 5.74, 20.82], [-2.74, 6.94, 20.87], [-10.06, 1.17, 20.94], [-9.71, 2.76, 21.4], [-3.15, 3.12, 21.53], [-10.45, 3.03, 22.96], [-2.48, 2.66, 23.04], [-2.69, 1.03, 23.42], [-5.28, 6.85, 24.01], [-10.24, 5.95, 24.43], [-9.64, 2.78, 24.53], [-3.35, 3.51, 24.35], [-5.57, 2.68, 6.66], [-7.06, 2.33, 7.16], [-7.78, 0.84, 7.09], [-9.96, 6.6, 7.12], [-4.99, 5.42, 7.15], [-4.86, 3.79, 7.68], [-8.01, 3.5, 7.96], [-5.57, 3.74, 9.3], [-7.25, 4.1, 9.41], [-7.52, 5.76, 9.6], [-7.47, 6.93, 9.9], [-5.06, 1.13, 10.18], [-4.83, 2.79, 10.52], [-8.0, 3.19, 10.68], [-5.57, 3.17, 12.03], [-7.25, 2.82, 12.19], [-7.53, 1.2, 12.57], [-7.5, 0.0, 12.71], [-5.11, 5.77, 12.86], [-4.83, 4.15, 13.24], [-7.99, 3.8, 13.39], [-5.57, 3.8, 14.76], [-7.25, 4.15, 14.91], [-7.53, 5.77, 15.3], [-5.08, 0.0, 15.44], [-5.11, 1.2, 15.58], [-4.83, 2.82, 15.96], [-7.99, 3.17, 16.12], [-5.57, 3.17, 17.48], [-7.25, 2.82, 17.64], [-7.53, 1.2, 18.02], [-7.5, 0.0, 18.16], [-5.11, 5.77, 18.3], [-4.83, 4.15, 18.69], [-7.99, 3.8, 18.84], [-5.57, 3.73, 20.19], [-7.25, 4.05, 20.38], [-7.53, 5.65, 20.85], [-7.39, 6.85, 20.77], [-4.89, 1.08, 20.67], [-4.78, 2.66, 21.27], [-8.0, 2.96, 21.51], [-5.59, 2.78, 22.79], [-7.17, 2.11, 22.75], [-7.15, 0.36, 22.51], [-9.88, 6.62, 23.45], [-5.34, 5.59, 23.64], [-5.09, 3.91, 24.04], [-8.02, 2.21, 24.23], [-3.74, 6.63, 36.59], [-8.33, 0.35, 35.79], [-0.84, 1.06, 34.18], [-7.85, 1.75, 33.37], [-3.73, 6.63, 31.68], [-8.33, 0.36, 30.83], [-0.79, 0.98, 29.14], [-7.91, 1.72, 28.26], [-3.69, 6.52, 26.79], [-8.39, 0.63, 25.75], [-5.68, 1.05, 36.59], [-3.02, 1.74, 35.79], [-5.19, 2.46, 34.18], [-2.53, 3.15, 33.37], [-5.67, 1.06, 31.68], [-3.01, 1.76, 30.83], [-5.26, 2.45, 29.13], [-2.58, 3.15, 28.42], [-5.63, 1.09, 26.76], [-2.93, 1.52, 25.42], [-10.03, 2.45, 36.59], [-7.37, 3.13, 35.79], [-9.54, 3.85, 34.18], [-6.88, 4.54, 33.37], [-10.02, 2.45, 31.68], [-7.36, 3.15, 30.83], [-9.48, 3.83, 29.2], [-6.83, 4.6, 28.16], [-10.2, 2.73, 26.84], [-7.22, 3.15, 25.86], [-4.71, 3.84, 36.59], [-2.05, 4.53, 35.79], [-4.22, 5.24, 34.18], [-11.23, 5.94, 33.37], [-4.7, 3.85, 31.68], [-2.04, 4.54, 30.83], [-4.24, 5.29, 29.17], [-11.14, 5.77, 28.09], [-4.4, 3.71, 26.51], [-1.94, 4.65, 25.3], [-9.06, 5.23, 36.59], [-6.4, 5.92, 35.79], [-8.57, 6.64, 34.18], [-3.5, 0.36, 33.37], [-9.05, 5.24, 31.68], [-6.39, 5.94, 30.83], [-8.56, 6.66, 29.1], [-3.46, 0.45, 28.21], [-8.98, 5.31, 26.28], [-6.04, 5.73, 25.63]], "largest_force_eV_per_A": 0.058}, "notes_on_the_results": {"warnings": ["The joined cell has rearranged, moving an atom of N in Si₂CN₄ by 1.6 Å, and another search could end elsewhere."]}, "run_times": ["structure search with the learned potential PET-MAD and D3 (148 atoms): 377 s on 16 vCPUs (AMD EPYC).", "r²SCAN+rVV10 potentials and edges of a bulk crystal in our DFT code (14 atoms): 5 s on 16 vCPUs (AMD EPYC).", "HSE06 band edges of a bulk crystal in our DFT code (14 atoms): 16 s on 16 vCPUs (AMD EPYC).", "r²SCAN+rVV10 relaxation of a slab in our DFT code, 3 runs (50 to 148 atoms): 52 to 590 s each on 16 vCPUs (Intel Xeon).", "r²SCAN+rVV10 single point of a slab in our DFT code, 3 runs (50 to 148 atoms): 61 to 271 s each on 16 vCPUs (Intel Xeon)."]}